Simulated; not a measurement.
{"material": "Pm-3m LaAlO₃(110) on Pm-3m TlCl(110)", "family": "junctions of semiconductors and insulators", "design": {"substrate": "TlCl", "film": "LaAlO3 Pm-3m", "fit": 1}, "method": "One abrupt interface between two stoichiometric slabs in vacuum, at 0 K, with the film strained to the substrate. Indices are on the axes of each space group's standard setting. Each crystal was relaxed beforehand in r²SCAN+rVV10 in VASP. The learned potential PET-MAD ranked its faces and endings, and with D3 chose the arrangement, and but for magnetic metals and some other magnets set the film's thinning and inner displacements and each slab's far face, which DFT holds as they are. r²SCAN+rVV10 in our DFT code (PAW, 480 eV, dipole correction) relaxed up to 6 Å on each side of the interface, and the same atoms of each slab alone, for up to three pairs of endings. The values are those of the pair with the highest work of separation less the cost of its two cuts, which is the potential's less what the bare slabs gain in DFT. Band edges are those of the unstrained bulk crystals in HSE06, plus any spin–orbit shift, lined up by the atoms' potentials in each slab's middle, and followed to the interface along any field there. The spin–orbit shifts of TlCl are HSE06's own, on that build. They're how far the whole zone's edges move, against the mean potential, when the coupling is turned on. The spin–orbit shifts of LaAlO₃ are from r²SCAN in VASP.", "check_against_measurements": {"summary": "The valence offsets were compared with published measurements on 103 pairs, whatever face was measured, and the conduction offsets on 40, many of them derived from measured gaps. They were 0.91 and 0.93 eV off (root mean square). Half of the valence offsets were within 0.38 eV, but 19 missed by over 1 eV, and the worst by 3.9 eV. Sorted afterwards, those with a face that is said to be made neutral by a partly filled plane, or with a warning of a field, did no better than predicting no change, and those with a gap of over 6 eV were about 1.2 eV off. The work and the dipole are unchecked. About a fifth of the library was added after this comparison: most of its magnets, ordered alloys and semimetals, every crystal of over 24 atoms, and those with Pr, Nd or a noble gas.", "properties": {"valence offset": {"bar": "missed, with a mean error in a change of 0.92 eV, against a bar of 0.35 and 1.76 for predicting no change", "least_change_taken_as_resolved": "0.95 eV"}, "conduction offset": {"bar": "missed, with a mean error in a change of 0.70 eV, against a bar of 0.35 and 1.42 for predicting no change", "least_change_taken_as_resolved": "0.95 eV"}}}, "warnings": ["Nothing tests how far the two crystals would react in time, or whether this interface could be grown. Other faces, endings or oxygen contents can give very different values."], "caution": "Some of these results are doubtful; see the notes after them.", "substrate": {"formula": "TlCl", "space_group": "Pm-3m", "lattice_lengths_A": [3.796, 3.796, 3.796], "face": "(110)", "cells_in_the_ending": 1, "outer_planes_before_relaxing": "TlCl, TlCl at 2.7 Å", "on_the_relaxed_bare_face": "each element's outermost atom lies at a depth of 0.0 Å for Tl and 0.0 Å for Cl", "hse06_gap_eV": 2.22, "r2scan_rvv10_gap_without_spin_orbit_coupling_eV": 2.37, "spin_orbit_coupling_included": true, "bare_ionisation_energy_eV": 6.01, "bare_electron_affinity_eV": 3.79}, "film": {"formula": "LaAlO3", "space_group": "Pm-3m", "lattice_lengths_A": [3.775, 3.775, 3.775], "face": "(110)", "cells_in_the_ending": 1, "outer_planes_before_relaxing": "O, LaAlO at 1.3 Å, O₂ at 2.7 Å (the cut goes through a plane of O₂, and leaves it partly filled, with O)", "on_the_relaxed_bare_face": "each element's outermost atom lies at a depth of 0.0 Å for O, 0.9 Å for La and 1.1 Å for Al", "note": "The lattice lengths are the unstrained crystal's, and the bare levels the strained film's.", "hse06_gap_eV": 4.87, "r2scan_rvv10_gap_without_spin_orbit_coupling_eV": 4.0, "spin_orbit_coupling_included": true, "bare_ionisation_energy_eV": 7.36, "bare_electron_affinity_eV": 2.49}, "fit": "1 cell of LaAlO₃(110) on 1 of TlCl(110), with [001] along [001], in 20.4 Å² and 49 atoms; the film is strained by +0.6% and +0.6% in the plane and −0.1% along its normal", "values": {"valence_offset_eV": -0.74, "conduction_offset_eV": 1.91, "work_of_separation_J_per_m2": 0.94, "shortest_distance_across_A": 2.72, "interface_dipole_eV": 0.62, "alignment": "straddling (type I), with the lower conduction edge in TlCl and the higher valence edge in TlCl"}, "standard_errors": {}, "definitions": {"valence_offset_eV": "The film's valence edge less the substrate's.", "conduction_offset_eV": "The film's conduction edge less the substrate's.", "work_of_separation_J_per_m2": "The energy to part the interface into two relaxed slabs, with the film still strained.", "shortest_distance_across_A": "The shortest distance between an atom of the substrate and one of the film.", "interface_dipole_eV": "How far joining raises the film's levels against the substrate's, from where a common vacuum level puts them."}, "search": ["the learned potential PET-MAD, with D3's dispersion, relaxed 32 placings, and has a work of separation of 1.01 J/m² for this one", "TlCl ends, before relaxing and in one cell of its face, in TlCl, TlCl at 2.7 Å", "LaAlO₃ ends, before relaxing and in one cell of its face, in O, LaAlO at 1.3 Å, O₂ at 2.7 Å (the cut goes through a plane of O₂, and leaves it partly filled, with O)"], "other_endings": [], "bonding": "shortest distance across 2.72 Å (O–Tl, the film's atom first); contacts within 1.17 times their covalent radii and 0.7 Å of both atoms' shortest: La–Cl 9.8 per nm² at 3.31–3.32 Å, La–Tl 4.9 per nm² at 3.38 Å", "structure": {"cell_A": [[3.796, 0.0, 0.0], [0.0, 5.369, 0.0], [0.0, 0.0, 50.4]], "symbols": "Tl Cl Tl Cl Tl Cl Tl Cl Tl Cl Tl Cl Tl Cl O La Al O O O La Al O O O La Al O O O La Al O O O La Al O O O La Al O O O La Al O O", "substrate_atoms": 14, "positions_from_the_learned_potential_A": [[3.79, 5.37, 7.13], [1.89, 2.69, 7.2], [0.0, 2.68, 9.81], [1.9, 0.0, 9.76], [0.0, 0.0, 12.56], [1.9, 2.68, 12.56], [0.0, 2.68, 15.25], [1.9, 0.0, 15.25], [0.0, 0.0, 17.93], [1.9, 2.68, 17.93], [0.0, 2.68, 20.64], [1.91, 0.01, 20.54], [0.05, 5.32, 23.29], [1.92, 2.29, 23.93], [1.91, 4.7, 43.27], [0.01, 3.75, 42.32], [1.91, 0.83, 42.2], [0.01, 1.12, 42.36], [1.91, 2.4, 41.09], [1.91, 5.13, 40.75], [0.01, 1.02, 39.58], [1.91, 3.67, 39.6], [0.01, 3.65, 39.6], [1.91, 4.94, 38.19], [1.91, 2.27, 38.32], [0.01, 3.67, 36.94], [1.91, 0.99, 36.94], [0.01, 0.99, 36.94], [1.91, 2.33, 35.6], [1.91, 5.01, 35.6], [0.01, 0.99, 34.27], [1.91, 3.67, 34.27], [0.01, 3.67, 34.27], [1.91, 5.01, 32.94], [1.91, 2.33, 32.94], [0.01, 3.67, 31.6], [1.91, 0.99, 31.6], [0.01, 0.99, 31.6], [1.91, 2.28, 30.21], [1.91, 4.94, 30.35], [0.01, 1.0, 28.95], [1.91, 3.68, 28.94], [0.02, 3.65, 28.93], [1.91, 5.15, 27.8], [1.91, 2.46, 27.44], [0.01, 3.7, 26.25], [1.91, 0.9, 26.35], [0.01, 1.08, 26.32], [1.91, 4.83, 25.25]], "relaxed_positions_A": [[3.79, 5.37, 7.13], [1.89, 2.69, 7.2], [0.0, 2.68, 9.81], [1.9, 0.0, 9.76], [0.0, 0.0, 12.56], [1.9, 2.68, 12.56], [0.0, 2.68, 15.25], [1.9, 0.0, 15.25], [0.0, 0.0, 17.93], [1.9, 2.68, 17.93], [-0.01, 2.69, 20.62], [1.91, 0.01, 20.48], [0.05, 5.35, 23.27], [1.92, 2.3, 23.86], [1.91, 4.69, 43.25], [0.01, 3.74, 42.3], [1.91, 0.82, 42.18], [0.01, 1.1, 42.34], [1.91, 2.39, 41.07], [1.91, 5.12, 40.73], [0.01, 1.01, 39.56], [1.91, 3.66, 39.59], [0.01, 3.64, 39.59], [1.91, 4.93, 38.17], [1.91, 2.26, 38.31], [0.01, 3.66, 36.92], [1.91, 0.98, 36.92], [0.01, 0.98, 36.92], [1.91, 2.32, 35.59], [1.91, 5.0, 35.59], [0.01, 0.98, 34.25], [1.91, 3.66, 34.25], [0.01, 3.66, 34.25], [1.91, 5.0, 32.92], [1.91, 2.32, 32.92], [0.01, 3.66, 31.59], [1.91, 0.98, 31.59], [0.01, 0.98, 31.59], [1.91, 2.26, 30.18], [1.91, 4.93, 30.32], [0.01, 0.99, 28.93], [1.91, 3.67, 28.91], [0.01, 3.64, 28.9], [1.91, 5.13, 27.76], [1.91, 2.45, 27.4], [0.01, 3.67, 26.21], [1.91, 0.88, 26.32], [0.01, 1.07, 26.28], [1.91, 4.84, 25.2]], "largest_force_eV_per_A": 0.064}, "notes_on_the_results": {"warnings": ["LaAlO₃'s bare levels, and so the dipole, are those of its partly filled plane, and may be far from a real surface's. So may the line-up, where the crystals hardly bond.", "The comparison with measurements had no search of the whole zone, and took every spin–orbit shift from r²SCAN, so it doesn't test how the edges of TlCl are found here."]}, "run_times": ["structure search with the learned potential PET-MAD and D3 (49 atoms): 173 s on 16 vCPUs (AMD EPYC).", "r²SCAN+rVV10 potentials and edges of a bulk crystal in our DFT code, 2 runs (2 to 5 atoms): 4 s each on 16 vCPUs (AMD EPYC).", "HSE06 band edges of a bulk crystal in our DFT code, 2 runs (2 to 5 atoms): 4 to 5 s each on 16 vCPUs (AMD EPYC).", "r²SCAN+rVV10 relaxation of a slab in our DFT code, 3 runs (14 to 49 atoms): 14 to 160 s each on 16 vCPUs (AMD EPYC, Intel Xeon).", "r²SCAN+rVV10 single point of a slab in our DFT code, 3 runs (14 to 49 atoms): 5 to 41 s each on 16 vCPUs (AMD EPYC, Intel Xeon).", "HSE06 band edges of TlCl, at listed points and over the zone, in our DFT code (2 atoms): 6 s on 16 vCPUs (AMD EPYC).", "HSE06 band edges of TlCl over the zone, without and with spin–orbit coupling, each started from r²SCAN, in our DFT code (2 atoms): 19 s on 16 vCPUs (Intel Xeon).", "HSE06 band edges of LaAlO₃, at listed points and over the zone, in our DFT code (5 atoms): 9 s on 16 vCPUs (AMD EPYC)."]}